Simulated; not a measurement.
{"formula": "Sr7CaPt2O12", "space_group": "R32", "property": "infrared spectrum", "method": {"name": "r²SCAN, from the harmonic vibrations at Γ and the Born charges", "program": "dft", "known_error": "In our tests of r²SCAN on 200 measured infrared and Raman lines of 41 crystals, half of the frequencies were within 1.6% and nine in ten within 7%, soft ones worst, but no intensity was compared with a measurement."}, "notes": ["By symmetry, the optical modes are 9A1, seen in Raman spectra alone; 12A2, seen in infrared spectra alone; and 21E, seen in both Raman and infrared spectra.", "Only a few kinds of bond are examined in naming a mode's motion, so it may also stretch others.", "The lines are at their harmonic, transverse frequencies. Stability away from Γ wasn't calculated. Intensities are areas, averaged over directions and for a mole of the formula as it's written. A relative one has the largest as 100, and is null where symmetry forbids the line. Brackets give the direction of the field that is absorbed. Only the main shares of the kinetic energy are given.", "The values leave out spin–orbit coupling.", "The remaining notes are on the crystal's structure and ground state.", "In our tests on compounds of Rh, Ir, Pd, Pt or Au with oxygen or a halogen, the gap in r²SCAN was typically 30 to 50% narrower than HSE06's, which may itself be too wide."], "structure": {"cell": {"a": 9.743, "c": 11.711}, "sites": [["Sr", "3a", 0, 0, 0], ["Sr", "9d", 0.3672, 0, 0], ["Sr", "9e", 0.635, 0, 0.5], ["Ca", "3b", 0, 0, 0.5], ["Pt", "6c", 0, 0, 0.2536], ["O", "18f", 0.0256, 0.1838, 0.1513], ["O", "18f", 0.0254, 0.8441, 0.6425]], "relaxed_in": "r²SCAN", "starting_structure": "a guess, made by putting other elements into another crystal's structure, and relaxing or resizing it with learned potentials"}, "values": {"infrared_active_lines": 33, "strongest_line_cm-1": 473, "its_intensity_km_per_mol": 2912, "total_intensity_km_per_mol": 12403, "highest_polar_longitudinal_frequency_cm-1": 597, "lines": [{"frequency_cm-1": 96, "symmetry": "E (⊥ c)", "relative_intensity": 3, "raman_active": true, "kinetic_energy": "Sr 74%"}, {"frequency_cm-1": 110, "symmetry": "A1", "relative_intensity": null, "raman_active": true, "kinetic_energy": "Sr 100%"}, {"frequency_cm-1": 113, "symmetry": "E (⊥ c)", "relative_intensity": 2, "raman_active": true, "kinetic_energy": "Sr 83%"}, {"frequency_cm-1": 116, "symmetry": "E (⊥ c)", "relative_intensity": 0, "raman_active": true, "kinetic_energy": "Sr 97%"}, {"frequency_cm-1": 116, "symmetry": "A2 (∥ c)", "relative_intensity": 0, "raman_active": false, "kinetic_energy": "Sr 96%"}, {"frequency_cm-1": 124, "symmetry": "A2 (∥ c)", "relative_intensity": 7, "raman_active": false, "kinetic_energy": "Sr 72%, Pt 22%"}, {"frequency_cm-1": 126, "symmetry": "E (⊥ c)", "relative_intensity": 0, "raman_active": true, "kinetic_energy": "Pt 61%, Sr 23%, O 16%", "motion": "shifts PtO₆ groups"}, {"frequency_cm-1": 130, "symmetry": "A2 (∥ c)", "relative_intensity": 5, "raman_active": false, "kinetic_energy": "Sr 90%"}, {"frequency_cm-1": 139, "symmetry": "E (⊥ c)", "relative_intensity": 32, "raman_active": true, "kinetic_energy": "Sr 52%, Pt 34%"}, {"frequency_cm-1": 150, "symmetry": "A1", "relative_intensity": null, "raman_active": true, "kinetic_energy": "Pt 57%, Sr 32%", "motion": "shifts PtO₆ groups"}, {"frequency_cm-1": 158, "symmetry": "E (⊥ c)", "relative_intensity": 2, "raman_active": true, "kinetic_energy": "Sr 96%"}, {"frequency_cm-1": 162, "symmetry": "A1", "relative_intensity": null, "raman_active": true, "kinetic_energy": "Sr 67%, Pt 26%"}, {"frequency_cm-1": 165, "symmetry": "A2 (∥ c)", "relative_intensity": 1, "raman_active": false, "kinetic_energy": "Sr 85%"}, {"frequency_cm-1": 177, "symmetry": "E (⊥ c)", "relative_intensity": 25, "raman_active": true, "kinetic_energy": "Sr 84%"}, {"frequency_cm-1": 188, "symmetry": "E (⊥ c)", "relative_intensity": 0, "raman_active": true, "kinetic_energy": "Sr 90%"}, {"frequency_cm-1": 191, "symmetry": "A2 (∥ c)", "relative_intensity": 0, "raman_active": false, "kinetic_energy": "O 95%", "motion": "turns PtO₆ groups"}, {"frequency_cm-1": 219, "symmetry": "A1", "relative_intensity": null, "raman_active": true, "kinetic_energy": "O 100%", "motion": "turns PtO₆ groups"}, {"frequency_cm-1": 222, "symmetry": "E (⊥ c)", "relative_intensity": 0, "raman_active": true, "kinetic_energy": "Sr 37%, Ca 33%, O 28%"}, {"frequency_cm-1": 227, "symmetry": "A2 (∥ c)", "relative_intensity": 9, "raman_active": false, "kinetic_energy": "Sr 83%"}, {"frequency_cm-1": 255, "symmetry": "E (⊥ c)", "relative_intensity": 0, "raman_active": true, "kinetic_energy": "O 92%", "motion": "turns PtO₆ groups"}, {"frequency_cm-1": 271, "symmetry": "A2 (∥ c)", "relative_intensity": 0, "raman_active": false, "kinetic_energy": "O 98%", "motion": "bends PtO₆ groups"}, {"frequency_cm-1": 281, "symmetry": "A2 (∥ c)", "relative_intensity": 11, "raman_active": false, "kinetic_energy": "Ca 57%, O 29%"}, {"frequency_cm-1": 294, "symmetry": "E (⊥ c)", "relative_intensity": 2, "raman_active": true, "kinetic_energy": "O 77%, Ca 17%"}, {"frequency_cm-1": 310, "symmetry": "A1", "relative_intensity": null, "raman_active": true, "kinetic_energy": "O 99%", "motion": "bends PtO₆ groups"}, {"frequency_cm-1": 313, "symmetry": "E (⊥ c)", "relative_intensity": 17, "raman_active": true, "kinetic_energy": "O 84%", "motion": "bends PtO₆ groups"}, {"frequency_cm-1": 340, "symmetry": "E (⊥ c)", "relative_intensity": 12, "raman_active": true, "kinetic_energy": "O 93%", "motion": "bends PtO₆ groups"}, {"frequency_cm-1": 345, "symmetry": "E (⊥ c)", "relative_intensity": 0, "raman_active": true, "kinetic_energy": "O 92%", "motion": "bends PtO₆ groups"}, {"frequency_cm-1": 361, "symmetry": "E (⊥ c)", "relative_intensity": 2, "raman_active": true, "kinetic_energy": "O 98%", "motion": "bends PtO₆ groups"}, {"frequency_cm-1": 382, "symmetry": "A2 (∥ c)", "relative_intensity": 23, "raman_active": false, "kinetic_energy": "O 67%, Ca 29%", "motion": "bends PtO₆ groups"}, {"frequency_cm-1": 384, "symmetry": "E (⊥ c)", "relative_intensity": 0, "raman_active": true, "kinetic_energy": "O 97%", "motion": "bends PtO₆ groups"}, {"frequency_cm-1": 402, "symmetry": "A2 (∥ c)", "relative_intensity": 49, "raman_active": false, "kinetic_energy": "O 87%", "motion": "bends PtO₆ groups"}, {"frequency_cm-1": 410, "symmetry": "E (⊥ c)", "relative_intensity": 10, "raman_active": true, "kinetic_energy": "O 96%", "motion": "bends PtO₆ groups"}, {"frequency_cm-1": 428, "symmetry": "A1", "relative_intensity": null, "raman_active": true, "kinetic_energy": "O 99%", "motion": "bends PtO₆ groups"}, {"frequency_cm-1": 462, "symmetry": "A2 (∥ c)", "relative_intensity": 57, "raman_active": false, "kinetic_energy": "O 83%", "motion": "stretches Pt–O antisymmetrically"}, {"frequency_cm-1": 471, "symmetry": "A1", "relative_intensity": null, "raman_active": true, "kinetic_energy": "O 91%", "motion": "bends PtO₆ groups"}, {"frequency_cm-1": 473, "symmetry": "E (⊥ c)", "relative_intensity": 100, "raman_active": true, "kinetic_energy": "O 84%", "motion": "stretches Pt–O antisymmetrically"}, {"frequency_cm-1": 506, "symmetry": "A1", "relative_intensity": null, "raman_active": true, "kinetic_energy": "O 94%", "motion": "stretches Pt–O antisymmetrically"}, {"frequency_cm-1": 520, "symmetry": "E (⊥ c)", "relative_intensity": 47, "raman_active": true, "kinetic_energy": "O 89%", "motion": "stretches Pt–O antisymmetrically"}, {"frequency_cm-1": 545, "symmetry": "E (⊥ c)", "relative_intensity": 2, "raman_active": true, "kinetic_energy": "O 100%", "motion": "stretches Pt–O antisymmetrically"}, {"frequency_cm-1": 558, "symmetry": "E (⊥ c)", "relative_intensity": 5, "raman_active": true, "kinetic_energy": "O 99%", "motion": "stretches Pt–O antisymmetrically"}, {"frequency_cm-1": 569, "symmetry": "A2 (∥ c)", "relative_intensity": 1, "raman_active": false, "kinetic_energy": "O 99%", "motion": "stretches Pt–O symmetrically"}, {"frequency_cm-1": 580, "symmetry": "A1", "relative_intensity": null, "raman_active": true, "kinetic_energy": "O 100%", "motion": "stretches Pt–O symmetrically"}]}, "ground_state": {"method": "r²SCAN", "program": "dft", "energy_above_hull_meV_per_atom": 2, "magnetic_order": "none"}, "notes_on_the_results": {"notes": ["The Born charges, as means over directions and each element's atoms, are 2.58 for Sr, 2.28 for Ca, 2.06 for Pt and −2.04 for O. A line's dipole needn't follow from the mean Born charges, since their principal values run from 1.69 to 3.96 for Sr, from 1.55 to 3.72 for Ca and from −3.04 to −1.48 for O."]}, "run_times": {"this_property": ["r²SCAN DFPT Γ-point phonons, permittivity and Born charges with their ground state (22 atoms, 54 k-points, further k-points of its own for the field's response): 1.8 min on 16 vCPUs (Intel Xeon)."]}}